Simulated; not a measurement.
{"property": "segregation of a dopant, solute or vacancy to a planar fault", "host": "Si", "host_structure": "diamond-cubic", "fault": "extrinsic stacking fault on (1 1 1)", "guest": "O on a site of Si, neutral", "series": ["Guests on sites of Si at the extrinsic stacking fault on (1 1 1) in diamond-cubic Si"], "definition": "A segregation energy is that of the cell with the guest at a site, less that with it at the reference, 14.5 Å from the fault's middle. A negative one means that the fault binds the guest. The record is for this charge alone, which needn't be the stable one.", "method": "r²SCAN in VASP 6.6.1, with plane waves and PAW, in a fixed periodic cell of 240 sites, in which the faults lie 31 Å apart and the guest 13.3 Å from its images. The learned potential PET-MAD, which knows no charge, relaxed 24 starts, with the guest or its neighbours pushed off each site. r²SCAN relaxed every atom, from each ideal site and from a form off it, and from six pushes of the guest or a neighbour, shaken and without symmetry. It took the PAW files Si and O, and our own optimiser moved the atoms. Any Bader charges are critic2's, on VASP's grid, and any moments are within the PAW spheres. The plane waves had a cutoff of 500 eV, with Gaussian smearing of 0.01 eV, and energies are taken to zero width. The k-mesh was 2×2×1, shifted off Γ. Each final structure was run with and without spin, unless it had closed shells and a gap of over 0.4 eV, and the lower state kept. HSE06 and PBEsol repeated the main sites as single points on r²SCAN's structures, at 500 and 500 eV. The structures were scaled by 0.999 for PBEsol, which brings the pure host to that functional's own volume. HSE06 began from r²SCAN's spin, at the one k-point (¼, ¼, ¼) and with a coarser grid for the orbitals, and its energies add r²SCAN's change from those to its own mesh and grid. There is no spin–orbit coupling, and no vibration or temperature. Neighbours are listed out to 2.87 Å, or to 1.22 times the nearest one's distance if that is more. The clean fault's and the perfect crystal's values are from smaller cells, with their own meshes and cutoffs.", "known_errors": "No segregation energy has been checked against a measurement. Wider or longer cells moved ten guests' energies by 0.003 eV (3%) on average, and at most by 0.019. A search with about three times the starts, and harder shakes, changed one of 32 cases drawn at random by over 0.01 eV: an interstitial H, by 0.08. None of those guests had a lone pair. Any checks and tests that are quoted were made in another program, our DFT code, on like cells. On 33 cases in semiconductors, the two programs' segregation energies differed on average by 0.005 eV (2%) in r²SCAN and 0.004 (2%) in HSE06, and at most by 0.04 of 1.5 eV.", "segregation_energy_on_the_site_nearest_the_fault's_middle_eV": {"r2SCAN": -0.002, "HSE06": 0.005, "PBEsol": 0.01}, "agreement": "Every method is within 0.01 of zero.", "lowest_site_near_the_fault": {"height_ang": -5.13, "segregation_energy_eV": {"r2SCAN": -0.033, "HSE06": -0.024, "PBEsol": -0.023}}, "sites": [{"height_ang": -1.18, "segregation_energy_eV": {"r2SCAN": -0.002, "HSE06": 0.005, "PBEsol": 0.01}, "r2SCAN": {"without_the_guest": {"stacking": "cubic", "neighbours_ang": "4 Si at 2.355"}, "neighbours_ang": "2 Si at 1.690", "move_off_the_site_ang": 1.01, "bader_charge_e": -1.7, "gap_on_a_mesh_that_misses_the_band_edges_eV": 0.67}}, {"height_ang": -1.96, "segregation_energy_eV": {"r2SCAN": 0.037, "HSE06": 0.036, "PBEsol": 0.031}, "r2SCAN": {"without_the_guest": {"stacking": "hexagonal", "neighbours_ang": "3 Si at 2.356, 1 Si at 2.374"}, "neighbours_ang": "2 Si at 1.692", "move_off_the_site_ang": 1.01, "bader_charge_e": -1.7, "gap_on_a_mesh_that_misses_the_band_edges_eV": 0.69}}, {"height_ang": -4.34, "segregation_energy_eV": {"r2SCAN": 0.039}, "r2SCAN": {"without_the_guest": {"stacking": "hexagonal", "neighbours_ang": "3 Si at 2.357, 1 Si at 2.374"}, "neighbours_ang": "2 Si at 1.691", "move_off_the_site_ang": 1.02, "bader_charge_e": -1.7, "gap_on_a_mesh_that_misses_the_band_edges_eV": 0.66}}, {"height_ang": -5.13, "segregation_energy_eV": {"r2SCAN": -0.033, "HSE06": -0.024, "PBEsol": -0.023}, "r2SCAN": {"without_the_guest": {"stacking": "cubic", "neighbours_ang": "4 Si at 2.356"}, "neighbours_ang": "2 Si at 1.689", "move_off_the_site_ang": 1.02, "bader_charge_e": -1.7, "gap_on_a_mesh_that_misses_the_band_edges_eV": 0.68}}, {"height_ang": -13.76, "segregation_energy_eV": {"r2SCAN": 0.001}, "r2SCAN": {"without_the_guest": {"stacking": "cubic", "neighbours_ang": "4 Si at 2.355"}, "neighbours_ang": "2 Si at 1.688", "move_off_the_site_ang": 1.06, "bader_charge_e": -1.7, "gap_on_a_mesh_that_misses_the_band_edges_eV": 0.62}}, {"height_ang": 14.54, "role": "the reference", "stands_at_eV": 0.0, "r2SCAN": {"without_the_guest": {"stacking": "cubic", "neighbours_ang": "4 Si at 2.355"}, "neighbours_ang": "2 Si at 1.688", "move_off_the_site_ang": 1.05, "bader_charge_e": -1.7, "gap_on_a_mesh_that_misses_the_band_edges_eV": 0.62}}], "change_in_the_fault's_energy_for_each_percent_of_those_sites_mJ_per_m2": {"about": "It's an estimate for dilute guests spread at random, with no segregation. One part sums the energies on the 8 atomic planes of Si nearest the fault, and is uncertain by about 0.5, from the reference alone. The other is from the fault's own stress, as each per cent changes the lattice by −0.197%, taken as alike along all axes.", "r2SCAN": -1.6, "its_parts": {"from_the_sites": 1.0, "from_the_lattice": -2.6}}, "relaxation_volume_at_the_reference_from_the_cell's_pressure_r2SCAN_ang3": -11.9, "clean_fault_r2SCAN": {"energy_mJ_per_m2": 42.3, "expansion_along_the_normal_ang": 0.036, "volume_for_each_site_ang3": 20.15}, "perfect_crystal_r2SCAN": {"space_group": "Fd-3m (227)", "unstrained_cell_to_which_the_indices_refer": {"a_ang": 5.44, "b_ang": 5.44, "c_ang": 5.44, "alpha": 90.0, "beta": 90.0, "gamma": 90.0}, "bulk_modulus_at_fixed_shape_and_sites_GPa": 98, "unstrained_gap_on_its_own_denser_mesh_eV": 0.78}, "structures_r2SCAN": {"about": "The atoms are those nearest the guest, in Å from it, with z along the fault's normal.", "cell_ang": [[11.54, -6.663, 0.0], [0.0, 13.325, 0.0], [0.0, 0.0, 31.444]], "at_a_height_of_-1.18_ang": ["O 0.000 0.000 0.000", "Si 0.000 -0.530 1.604", "Si -0.001 1.315 -1.063", "Si 1.783 -2.012 -1.440", "Si -1.784 -2.012 -1.440", "Si 1.949 2.524 -0.550", "Si -1.950 2.522 -0.549", "Si 1.946 0.362 2.564", "Si -1.948 0.362 2.564", "Si 1.959 2.581 1.793", "Si -1.961 2.581 1.794", "Si -0.001 -2.859 2.361", "Si 0.000 1.265 -3.540", "Si 3.714 -0.850 -0.605", "Si -3.715 -0.851 -0.605", "Si 3.828 -0.792 1.746", "Si -3.830 -0.792 1.746", "Si 3.840 1.379 -1.364", "Si -3.841 1.379 -1.364"], "at_the_reference": ["O 0.000 0.000 0.000", "Si 0.012 0.557 1.593", "Si 0.012 -1.300 -1.076", "Si -1.693 2.061 -1.458", "Si 1.721 2.058 -1.457", "Si -1.943 -2.494 -0.569", "Si -1.934 -0.328 2.551", "Si 1.971 -2.489 -0.569", "Si 1.963 -0.327 2.548", "Si -1.946 -2.545 1.778", "Si 1.976 -2.544 1.778", "Si 0.015 2.893 2.338", "Si 0.015 -1.209 -3.532", "Si -3.660 0.898 -0.633", "Si 3.690 0.899 -0.634", "Si -3.806 0.831 1.722", "Si -3.818 -1.334 -1.387", "Si 3.836 0.832 1.722", "Si 3.848 -1.333 -1.387"]}, "run_times": ["r²SCAN relaxation of the perfect crystal, in VASP (2 atoms): 40 s on 16 vCPUs (AMD EPYC).", "r²SCAN relaxation of a fault, with single points of it and of the perfect crystal, in VASP (20 atoms): 206 s on 32 vCPUs (AMD EPYC).", "a search of a guest's sites and forms on the learned potential PET-MAD (240 atoms): 95 s on 16 vCPUs (AMD EPYC).", "r²SCAN runs of the wide cell without a guest, in VASP, 2 runs (240 atoms): 1,159 to 2,368 s each on 32 vCPUs (AMD EPYC).", "r²SCAN relaxation and single point of a guest at one site, in VASP, 48 runs (240 atoms): 7,583 to 46,323 s each on 32 vCPUs (AMD EPYC, Intel Xeon).", "HSE06 single points on r²SCAN's structures, in VASP, 4 runs (240 atoms): 4,590 to 5,585 s each on 32 vCPUs (AMD EPYC, Intel Xeon).", "PBEsol search for the perfect crystal's volume, in VASP (2 atoms): 10 s on 16 vCPUs (Intel Xeon).", "PBEsol single points on r²SCAN's structures, in VASP, 4 runs (240 atoms): 508 to 929 s each on 32 vCPUs (AMD EPYC, Intel Xeon)."]}